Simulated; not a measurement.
{"property": "wetting of a surface by a metal: the energies of its first pseudomorphic layers", "metal": "Ru", "substrate": "Rh(100)", "series": ["Whole layers on Rh(100), by the metal", "Whole layers of Ru, by the substrate"], "slab": "The slab was cut from the bulk crystal, and its lowest 2 atoms are held. Its cell has 9 atoms.", "method": "Plane-wave PAW DFT, with a dipole correction, a 18×18 k-mesh shifted off Γ and 0.15 eV of Gaussian smearing, from which the energies are extrapolated to none. r²SCAN+rVV10 (cutoff 450 eV) chose the structures. PBEsol (420 eV), rev-vdW-DF2 (420 eV) and RPBE (420 eV) relaxed those again wherever they give a value, with no wider search. Each of these has its own lattice constant. In the DFT code each final energy had a search for lower electronic states with collinear spins, which doesn't try every magnetic order. There is no spin–orbit, zero-point or thermal term, and no vibrations were calculated. The free atom is in each method's lowest state, which needn't be the real atom's.", "search": "Each layer has one atom in the face's smallest cell. It was relaxed from each deep hollow of the best stack so far. Each method then relaxed the best again from a shifted start with no symmetry, while the other places may be saddles. The buried layer began as the first, with its atom and the substrate's top one swapped. The face's smallest cell allows nothing with a longer period, such as a slightly denser or looser layer, a dislocation, a ripple, or an alloy or antiferromagnetic order within a layer, any of which could lie lower. The clean face is unreconstructed too, which favours wetting where the real one reconstructs.", "definitions": "A layer's energy is the best stack's with it less the best without it, for each atom, over the unstrained bulk metal. If the first is negative, a whole layer is lower than large islands on this bare surface, so the metal wets it in equilibrium. If it's positive, this pseudomorphic layer alone doesn't wet.", "known_errors": "This method missed our own mark against measurements. In r²SCAN+rVV10 the first layer's sign gave the observed growth in 29 of 35 pairs, and wrongly said 'wets' in 1 and 'does not wet' in 5, while guessing that metals alone are wetted gets 29. Most of the latter misses are cobalt's. Real growth needn't be in equilibrium, and no nitride or carbide was among those pairs. On twelve of their own faces, metals' layers, which should be zero, were within 0.04 eV of it (about 1% of their cohesive energies). The smallest cell can hold a layer that isn't stable. Growing a stack layer by layer can miss a lower one. ", "layers'_energies_over_the_bulk_metal_eV": {"layer 1": {"r²SCAN+rVV10": 0.48, "PBEsol": 0.46, "rev-vdW-DF2": 0.46, "RPBE": 0.47}, "layer 2": {"r²SCAN+rVV10": -0.01, "PBEsol": -0.01, "rev-vdW-DF2": -0.02, "RPBE": -0.03}, "layer 3": {"r²SCAN+rVV10": 0.17, "PBEsol": 0.16, "rev-vdW-DF2": 0.16, "RPBE": 0.16}}, "agreement_on_the_sign": {"layer 1": "all 4 methods agree", "layer 2": "too close to tell, as a value is within 0.04 eV of zero", "layer 3": "all 4 methods agree"}, "first_layer's_change_of_the_surface_energy_J_per_m2": {"r²SCAN+rVV10": 1.06, "PBEsol": 1.03, "rev-vdW-DF2": 1.01, "RPBE": 1.02}, "first_layer's_binding_against_free_atoms_eV": {"r²SCAN+rVV10": 6.19, "PBEsol": 7.31, "rev-vdW-DF2": 6.7, "RPBE": 5.5}, "first_layer_buried_under_the_substrate's_top_layer_over_lying_on_it_eV": {"r²SCAN+rVV10": -0.51, "PBEsol": -0.51, "rev-vdW-DF2": -0.5, "RPBE": -0.51}, "free_atom's_unpaired_electrons": {"r²SCAN+rVV10": 4.0, "PBEsol": 4.0, "rev-vdW-DF2": 4.0, "RPBE": 4.0}, "bulk_metal_cohesive_energy_eV": {"r²SCAN+rVV10": 6.67, "PBEsol": 7.77, "rev-vdW-DF2": 7.16, "RPBE": 5.98}, "in_r²SCAN+rVV10": {"surface_cell_ang": [[2.679, 0.0], [0.0, 2.679]], "bulk_metal": "hcp, with a = 2.697 Å and c = 4.253 Å", "principal_strains_of_the_layers_percent": {"against fcc (100) at the same volume per atom": [0.5, 0.5]}, "clean_slab": {"work_function_eV": 5.19}, "with 1 layer": {"neighbours_beneath_from_the_first_layer_up": ["4 Rh at 2.60 Å, and straight above Rh at a depth of 3.74 Å"], "bader_charges_from_the_first_layer_up_e": [0.06], "Hirshfeld_moments_from_the_first_layer_up_muB": [0.64], "top_layer's_d_band_centre_within_-10_to_8_eV_of_the_Fermi_level_eV": -1.47, "work_function_eV": 5.14, "atoms_ang": ["Rh 0.000 0.000 2.000", "Rh 1.339 1.339 3.894", "Rh 0.000 0.000 5.779", "Rh 1.339 1.339 7.686", "Rh 0.000 0.000 9.577", "Rh 1.339 1.339 11.469", "Rh 0.000 0.000 13.363", "Rh 1.339 1.339 15.243", "Rh 0.000 0.000 17.204", "Ru 1.339 1.339 18.986"]}, "with 2 layers": {"neighbours_beneath_from_the_first_layer_up": ["4 Rh at 2.71 Å, and straight above Rh at a depth of 3.84 Å", "4 Ru at 2.57 Å, and straight above Rh at a depth of 3.66 Å"], "bader_charges_from_the_first_layer_up_e": [0.15, -0.05], "Hirshfeld_moments_from_the_first_layer_up_muB": [0.0, 0.0], "top_layer's_d_band_centre_within_-10_to_8_eV_of_the_Fermi_level_eV": -1.49, "work_function_eV": 4.92, "atoms_ang": ["Rh 0.000 0.000 2.000", "Rh 1.339 1.339 3.894", "Rh 0.000 0.000 5.781", "Rh 1.339 1.339 7.687", "Rh -0.001 -0.001 9.578", "Rh 1.338 1.338 11.470", "Rh -0.001 -0.001 13.370", "Rh 1.338 1.338 15.258", "Rh -0.001 -0.001 17.165", "Ru 1.338 1.338 19.098", "Ru 2.678 2.678 20.830"]}, "with 3 layers": {"neighbours_beneath_from_the_first_layer_up": ["4 Rh at 2.65 Å, and straight above Rh at a depth of 3.79 Å", "4 Ru at 2.71 Å, and straight above Rh at a depth of 3.78 Å", "4 Ru at 2.59 Å, and straight above Ru at a depth of 3.70 Å"], "bader_charges_from_the_first_layer_up_e": [0.08, 0.07, -0.05], "Hirshfeld_moments_from_the_first_layer_up_muB": [0.0, 0.0, 0.0], "top_layer's_d_band_centre_within_-10_to_8_eV_of_the_Fermi_level_eV": -1.46, "work_function_eV": 5.02, "atoms_ang": ["Rh 0.000 0.000 2.000", "Rh 1.339 1.339 3.894", "Rh 0.000 0.000 5.779", "Rh 1.339 1.339 7.686", "Rh -0.001 -0.001 9.575", "Rh 1.338 1.338 11.468", "Rh -0.002 -0.002 13.364", "Rh 1.337 1.337 15.250", "Rh -0.002 -0.002 17.187", "Ru 1.337 1.337 19.035", "Ru 2.676 2.676 20.968", "Ru 4.015 4.015 22.736"]}, "with the buried layer": {"top_atoms_ang": ["Rh 0.000 0.000 13.347", "Rh 1.339 1.339 15.287", "Ru 0.000 0.000 17.159", "Rh 1.339 1.339 18.934"]}}, "run_times": ["r²SCAN+rVV10 relaxation of a bulk metal in the DFT code, 2 runs (1 to 2 atoms): 9 to 12 s each on 8 vCPUs (AMD EPYC).", "r²SCAN+rVV10 relaxation of a clean slab (9 atoms): 173 s on 16 vCPUs (AMD EPYC).", "r²SCAN+rVV10 relaxation of whole layers, with the search for lower states, in the DFT code, 4 runs (10 to 12 atoms): 135 to 531 s each on 8 vCPUs (AMD EPYC).", "r²SCAN+rVV10 relaxation of whole layers from a shifted start, with no symmetry, in the DFT code, 8 runs (10 to 12 atoms): 64 to 159 s each on 8 vCPUs (AMD EPYC).", "PBEsol relaxation of a bulk metal in the DFT code, 2 runs (1 to 2 atoms): 8 s each on 8 vCPUs (AMD EPYC).", "PBEsol relaxation of a clean slab (9 atoms): 12 s on 16 vCPUs (AMD EPYC).", "PBEsol relaxation of whole layers, with the search for lower states, in the DFT code, 4 runs (10 to 12 atoms): 46 to 69 s each on 8 vCPUs (AMD EPYC).", "PBEsol relaxation of whole layers from a shifted start, with no symmetry, in the DFT code, 4 runs (10 to 12 atoms): 35 to 60 s each on 8 vCPUs (AMD EPYC).", "rev-vdW-DF2 relaxation of a bulk metal in the DFT code, 2 runs (1 to 2 atoms): 8 to 9 s each on 8 vCPUs (AMD EPYC).", "rev-vdW-DF2 relaxation of a clean slab (9 atoms): 9 s on 16 vCPUs (AMD EPYC).", "rev-vdW-DF2 relaxation of whole layers, with the search for lower states, in the DFT code, 4 runs (10 to 12 atoms): 62 to 95 s each on 8 vCPUs (AMD EPYC).", "rev-vdW-DF2 relaxation of whole layers from a shifted start, with no symmetry, in the DFT code, 4 runs (10 to 12 atoms): 43 to 80 s each on 8 vCPUs (AMD EPYC).", "RPBE relaxation of a bulk metal in the DFT code, 2 runs (1 to 2 atoms): 8 s each on 8 vCPUs (AMD EPYC).", "RPBE relaxation of a clean slab (9 atoms): 9 s on 16 vCPUs (AMD EPYC).", "RPBE relaxation of whole layers, with the search for lower states, in the DFT code, 4 runs (10 to 12 atoms): 51 to 97 s each on 8 vCPUs (AMD EPYC).", "RPBE relaxation of whole layers from a shifted start, with no symmetry, in the DFT code, 4 runs (10 to 12 atoms): 37 to 134 s each on 8 vCPUs (AMD EPYC).", "r²SCAN+rVV10 single point of a clean slab, with the search for lower states, in the DFT code (9 atoms): 136 s on 16 vCPUs (AMD EPYC).", "r²SCAN+rVV10 states of a free atom in the DFT code (1 atoms): 40 s on 8 vCPUs (AMD EPYC).", "PBEsol single point of a clean slab, with the search for lower states, in the DFT code (9 atoms): 62 s on 16 vCPUs (AMD EPYC).", "PBEsol states of a free atom in the DFT code (1 atoms): 14 s on 8 vCPUs (AMD EPYC).", "rev-vdW-DF2 single point of a clean slab, with the search for lower states, in the DFT code (9 atoms): 45 s on 16 vCPUs (AMD EPYC).", "rev-vdW-DF2 states of a free atom in the DFT code (1 atoms): 24 s on 8 vCPUs (AMD EPYC).", "RPBE single point of a clean slab, with the search for lower states, in the DFT code (9 atoms): 43 s on 16 vCPUs (AMD EPYC).", "RPBE states of a free atom in the DFT code (1 atoms): 16 s on 8 vCPUs (AMD EPYC)."]}